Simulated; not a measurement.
{"title": "Br dissolved in Ni₂Si, between its sites and at its vacancies", "series": ["Br in silicides, at vacancies", "Br in silicides, between the sites", "Light impurities in Ni₂Si, at Ni vacancies", "Light impurities in Ni₂Si, at Si vacancies", "Light impurities in Ni₂Si, between the sites"], "method": "Plane-wave PAW DFT in VASP 6.6.1, in a neutral periodic cell of the ideal crystal, of fixed size, with no spin–orbit coupling. The supercells have no spin, though PBEsol tested the guest's main structures for a moment. The learned potentials PET-OMat-S 1.0 and PET-MAD-S 1.6 proposed structures and shaped the optimiser's steps, and give none of the values. r²SCAN relaxed them with quicker settings: a coarse 2×2×2 k-mesh, a smearing of 0.2 eV, a cutoff of 400 eV, and softer PAW datasets, some with fewer semicore shells. Those also gave the guest's force constants, by central differences with the host held still. Its final energies are single points at 500 eV, with the recommended or harder datasets, on a 6×6×5 mesh in the coarse mesh's density (Harris's energy), extrapolated from a smearing of 0.1 eV to none. For those each structure was given any symmetry that it had within 0.1 Å, and stretched to those datasets' lattice, which was relaxed at 800 eV. r²SCAN+rVV10, PBEsol and RPBE gave single points at those structures on the coarse mesh, stretched to each one's own lattice (for r²SCAN+rVV10 only to first order, by the pressure), and take r²SCAN's correction for the mesh and its force constants. Each relaxed its own gases and elements.", "search": "Each potential relaxed the guest from starts all over the crystal and within 2.8 Å of each vacancy, and shook the lowest forms. Forms with a neighbour of another element in the vacancy, and the guest at that neighbour's site, were also sought. r²SCAN screened the unlike low ones by single points, and relaxed the likeliest. A lower form can be missed, and the guest meets no other defect or guest. Twenty random cases were searched again, harder and from another seed but with the same potentials. They gave no lower interstitial, and one trap that was 0.04 eV lower. ", "definitions": "A solution energy is that of putting one guest atom in the crystal, in the lowest form found, and is positive where that costs energy. It's static unless it has the zero-point energies, of the guest and the gas alone. At a vacancy the guest may take the empty site or lie beside it, and the removed atom joins its own pure element (face-centred cubic Ni; diamond-cubic Si), so those energies are lower in a crystal that is poor in that element, and the sites are not for one equilibrium. A binding energy is that gained when an interstitial guest meets a vacancy that is already there. A solubility is the guests per host atom in equilibrium with 1 bar of each named gas, for an ideal gas and guests that don't meet. Above about −2 it only says how far the guest's activity must fall for the solution to be dilute, and any compound that the guest forms with the host would cap it. Values at a temperature count the guest's own harmonic vibrations and its equivalent places, but not the host's vibrations, expansion, melting or changes of phase, which can be worth a decade or two. A relaxation volume is the defect's swelling of the crystal at a fixed shape: the rise in the cell's pressure times its volume, over the bulk modulus for an even scaling of the perfect crystal. A free crystal's can differ much where the crystal is anisotropic or its atoms shift under pressure, and a small one even in sign. The strain energy is roughly what the even swelling would release, and hasn't been taken off.", "known_errors": "We found no sound measurement for this sort of guest and host, so these values are unchecked. In tests, a still finer mesh moved solution and binding energies by up to 0.07 eV (6%) in eight cases, harder datasets at 600 eV by up to 0.04 eV (1%) in six, and a self-consistent density moved five solution energies by up to 0.03 eV (1%). Seventeen metals' vacancies were within 3% of a second program's. The fine mesh's own correction can be 0.6 eV (20 to 60%), so the other methods, which borrow it, aren't wholly independent. The cell's size wasn't tested. Relaxation volumes come from the coarse mesh, and were up to 12% off for five interstitials, and probably about 20% for copper's vacancy, though one doubtful test gave 50%.", "doubts": ["Some of these results are doubtful; see the notes after them."], "host": {"name": "Ni₂Si", "structure": "Co₂Si type", "space_group": "Pnma (62)", "r²SCAN lattice constants, Å": [4.942, 3.697, 7.008], "r²SCAN bulk modulus, under a uniform stretch with no relaxation, GPa": 226, "supercell": "96 sites, about 10 Å or more from their images", "formation energy, eV per atom": {"r²SCAN": -0.54, "r²SCAN+rVV10": -0.55, "PBEsol": -0.63, "RPBE": -0.52}, "r²SCAN mean Bader charges, e": {"Ni": -0.29, "Si": 0.57}}, "forms": {"as an interstitial": {"solution energy, eV": {"from Br₂ gas": {"static": {"r²SCAN": 7.56, "r²SCAN+rVV10": 7.5, "PBEsol": 7.1, "RPBE": 7.08}, "with zero-point energies": {"r²SCAN": 7.58, "r²SCAN+rVV10": 7.52, "PBEsol": 7.12, "RPBE": 7.1}}, "from HBr, leaving H₂": {"static": {"r²SCAN": 8.1, "r²SCAN+rVV10": 8.03, "PBEsol": 7.63, "RPBE": 7.56}, "with zero-point energies": {"r²SCAN": 8.1, "r²SCAN+rVV10": 8.03, "PBEsol": 7.63, "RPBE": 7.56}}}, "agreement": "r²SCAN, r²SCAN+rVV10, PBEsol and RPBE put the static solution energy from Br₂ gas from 7.08 to 7.56 eV, a spread of 6% of r²SCAN's value.", "log₁₀ of the solubility in this form": {"under Br₂": {"100 °C": {"r²SCAN": -107.3, "r²SCAN+rVV10": -106.4, "PBEsol": -101.0, "RPBE": -100.7}, "400 °C": {"r²SCAN": -61.5, "r²SCAN+rVV10": -61.0, "PBEsol": -58.0, "RPBE": -57.9}, "800 °C": {"r²SCAN": -40.2, "r²SCAN+rVV10": -39.9, "PBEsol": -38.0, "RPBE": -38.0}}, "under HBr and H₂": {"100 °C": {"r²SCAN": -114.9, "r²SCAN+rVV10": -114.0, "PBEsol": -108.5, "RPBE": -107.6}, "400 °C": {"r²SCAN": -66.0, "r²SCAN+rVV10": -65.4, "PBEsol": -62.4, "RPBE": -61.9}, "800 °C": {"r²SCAN": -43.2, "r²SCAN+rVV10": -42.8, "PBEsol": -40.9, "RPBE": -40.6}}}, "r²SCAN's lowest form": {"form": "The guest is on a site of Si, 0.33 Å from its centre. Site with no atom of its own within 0.7 Å: Ni (2.8 Å from the guest). An atom of Si (2.6 Å from the guest) lies off the sites, or shares one. An atom of Ni (3.5 Å from the guest) lies off the sites, or shares one.", "guest's nearest atoms' distances, Å": {"Ni": [2.29, 2.31, 2.44, 2.45, 2.56, 2.59, 2.65, 2.7, 2.88], "Si": [2.65]}, "guest's Bader charge, e": -0.4, "guest's Bader volume, Å³": 15.6, "quanta of the guest's vibrations, meV": [15, 19, 25], "relaxation volume, Å³": 28.8, "strain energy of the fixed cell, eV": 0.57, "atoms around the guest (x y z from it, Å)": "Ni -1.27 1.84 0.49; Ni 0.88 1.65 -1.35; Ni -0.24 -0.39 2.39; Ni 1.37 1.56 1.30; Ni -0.75 -0.24 -2.44; Ni -1.07 -2.29 0.59; Si 1.47 -2.19 0.25; Ni 2.60 -0.27 -0.44; Ni -2.64 -0.29 -0.45; Ni 0.39 -2.37 -1.58; Si -2.50 -0.30 1.84; Si -2.14 1.56 -1.72; Si 2.70 -0.30 1.92; Si -1.97 -2.15 -1.66; Ni 1.74 -0.29 -2.93; Si 0.27 3.42 -0.01; Ni 1.50 -2.12 2.31"}, "other low forms": [{"static energy over that form, eV": {"r²SCAN": 0.07, "r²SCAN+rVV10": 0.06, "PBEsol": -0.03, "RPBE": 0.06}, "in r²SCAN": {"form": "The guest is on a site of Si, 0.19 Å from its centre. An atom of Si (2.9 Å from the guest) stands on a site of Ni. An atom of Ni (4.5 Å from the guest) lies off the sites, or shares one.", "guest's nearest atoms' distances, Å": {"Ni": [2.26, 2.38, 2.38, 2.55, 2.55, 2.63, 2.63, 2.63, 2.75, 2.79], "Si": [2.93]}, "guest's Bader charge, e": -0.37, "guest's Bader volume, Å³": 15.3, "quanta of the guest's vibrations, meV": [17, 19, 24], "relaxation volume, Å³": 27.5, "strain energy of the fixed cell, eV": 0.52, "atoms around the guest (x y z from it, Å)": "Ni -0.07 0.00 2.26; Ni -1.20 2.00 0.47; Ni -1.20 -2.00 0.47; Ni 0.72 1.95 -1.48; Ni 0.72 -1.95 -1.48; Ni 1.36 -1.94 1.14; Ni 1.36 1.94 1.14; Ni -2.59 0.00 -0.49; Ni 2.73 0.00 -0.37; Ni -0.63 0.00 -2.72; Si 1.77 0.00 -2.34; Si -2.43 0.00 1.82; Si 2.48 0.00 1.87; Si -1.95 1.82 -1.80; Si -1.95 -1.82 -1.80"}}]}, "at the Ni vacancy": {"site": "Ni has 2 kinds of site, and its lowest vacancy found is on the Wyckoff site 4c alone, and on another site 4c with the guest, so the binding energy includes that move.", "lone vacancy's formation energy, eV": {"r²SCAN": 1.18, "r²SCAN+rVV10": 1.23, "PBEsol": 1.28, "RPBE": 1.16}, "solution energy, with the making of the vacancy, eV": {"from Br₂ gas": {"static": {"r²SCAN": 5.77, "r²SCAN+rVV10": 5.62, "PBEsol": 5.29, "RPBE": 5.67}, "with zero-point energies": {"r²SCAN": 5.79, "r²SCAN+rVV10": 5.64, "PBEsol": 5.31, "RPBE": 5.69}}, "from HBr, leaving H₂": {"static": {"r²SCAN": 6.31, "r²SCAN+rVV10": 6.15, "PBEsol": 5.82, "RPBE": 6.15}, "with zero-point energies": {"r²SCAN": 6.31, "r²SCAN+rVV10": 6.16, "PBEsol": 5.82, "RPBE": 6.15}}}, "binding energy, eV": {"static": {"r²SCAN": 2.98, "r²SCAN+rVV10": 3.11, "PBEsol": 3.09, "RPBE": 2.57}, "with zero-point energies": {"r²SCAN": 2.98, "r²SCAN+rVV10": 3.11, "PBEsol": 3.08, "RPBE": 2.57}}, "agreement": "r²SCAN, r²SCAN+rVV10, PBEsol and RPBE put the static binding energy from 2.57 to 3.11 eV, a spread of 18% of r²SCAN's value.", "log₁₀ of the vacancies per host atom that would trap half of the guests": {"100 °C": {"r²SCAN": -40.3, "r²SCAN+rVV10": -42.1, "PBEsol": -41.8, "RPBE": -34.7}, "400 °C": {"r²SCAN": -22.3, "r²SCAN+rVV10": -23.3, "PBEsol": -23.1, "RPBE": -19.2}, "800 °C": {"r²SCAN": -13.9, "r²SCAN+rVV10": -14.6, "PBEsol": -14.4, "RPBE": -12.0}}, "in r²SCAN": {"form": "The guest is on a site of Si, 0.22 Å from its centre. An atom of Si (2.9 Å from the guest) stands on a site of Ni.", "guest's nearest atoms' distances, Å": {"Ni": [2.25, 2.41, 2.45, 2.45, 2.47, 2.47, 2.52, 2.52, 2.9], "Si": [2.93]}, "guest's Bader charge, e": -0.42, "guest's Bader volume, Å³": 15.4, "quanta of the guest's vibrations, meV": [19, 19, 26], "relaxation volume, Å³": 12.4, "strain energy of the fixed cell, eV": 0.11, "atoms around the guest (x y z from it, Å)": "Ni -0.35 0.00 -2.23; Ni 2.33 0.00 0.59; Ni -1.40 -1.97 -0.44; Ni -1.40 1.97 -0.44; Ni 0.43 1.88 1.53; Ni 0.43 -1.88 1.53; Ni 1.20 -1.89 -1.16; Ni 1.20 1.89 -1.16; Ni -2.84 0.00 0.56; Si -0.91 0.00 2.78; Si 2.52 0.00 -1.74; Si -2.63 0.00 -1.73; Ni 1.47 0.00 3.03; Si -2.18 -1.89 1.78; Si -2.18 1.89 1.78"}}, "at the Si vacancy": {"lone vacancy's formation energy, eV": {"r²SCAN": 2.07, "r²SCAN+rVV10": 2.19, "PBEsol": 2.38, "RPBE": 1.83}, "solution energy, with the making of the vacancy, eV": {"from Br₂ gas": {"static": {"r²SCAN": 4.49, "r²SCAN+rVV10": 4.37, "PBEsol": 4.2, "RPBE": 4.38}, "with zero-point energies": {"r²SCAN": 4.51, "r²SCAN+rVV10": 4.39, "PBEsol": 4.22, "RPBE": 4.4}}, "from HBr, leaving H₂": {"static": {"r²SCAN": 5.04, "r²SCAN+rVV10": 4.91, "PBEsol": 4.73, "RPBE": 4.86}, "with zero-point energies": {"r²SCAN": 5.04, "r²SCAN+rVV10": 4.91, "PBEsol": 4.73, "RPBE": 4.86}}}, "binding energy, eV": {"static": {"r²SCAN": 5.14, "r²SCAN+rVV10": 5.31, "PBEsol": 5.27, "RPBE": 4.53}, "with zero-point energies": {"r²SCAN": 5.14, "r²SCAN+rVV10": 5.31, "PBEsol": 5.28, "RPBE": 4.53}}, "agreement": "r²SCAN, r²SCAN+rVV10, PBEsol and RPBE put the static binding energy from 4.53 to 5.31 eV, a spread of 15% of r²SCAN's value.", "log₁₀ of the vacancies per host atom that would trap half of the guests": {"100 °C": {"r²SCAN": -69.5, "r²SCAN+rVV10": -71.9, "PBEsol": -71.5, "RPBE": -61.3}, "400 °C": {"r²SCAN": -38.6, "r²SCAN+rVV10": -39.9, "PBEsol": -39.6, "RPBE": -34.0}, "800 °C": {"r²SCAN": -24.2, "r²SCAN+rVV10": -25.0, "PBEsol": -24.9, "RPBE": -21.4}}, "in r²SCAN": {"form": "The guest is on a site of Si, 0.09 Å from its centre.", "guest's nearest atoms' distances, Å": {"Ni": [2.36, 2.39, 2.39, 2.41, 2.49, 2.49, 2.59, 2.61, 2.61, 2.87]}, "guest's Bader charge, e": -0.4, "guest's Bader volume, Å³": 15.4, "quanta of the guest's vibrations, meV": [17, 20, 20], "relaxation volume, Å³": 9.5, "strain energy of the fixed cell, eV": 0.06, "atoms around the guest (x y z from it, Å)": "Ni -0.29 0.00 -2.34; Ni 0.55 1.93 1.30; Ni 0.55 -1.93 1.30; Ni 2.37 0.00 0.44; Ni -1.39 -1.98 -0.60; Ni -1.39 1.98 -0.60; Ni -0.95 0.00 2.42; Ni 1.18 -1.92 -1.31; Ni 1.18 1.92 -1.31; Ni -2.83 0.00 0.43; Si 2.44 0.00 -1.89; Si -2.58 0.00 -1.86; Si -2.19 -1.85 1.66; Si -2.19 1.85 1.66; Ni 1.57 0.00 2.91"}}}, "notes_on_the_results": {"doubts": ["With the lowest interstitial the whole cell distorts (its far half by 0.11 Å), so its energy may depend much on the cell's size.", "The fixed cell holds 0.57 eV of strain with the lowest interstitial, and in a larger one its energy would probably be lower by half of that or more."]}, "run_times": ["a perfect crystal, relaxed in r²SCAN in VASP, 4 runs (1 to 12 atoms): 64 to 1,853 s each on 32 vCPUs (AMD EPYC, Intel Xeon).", "a perfect crystal, relaxed in PBEsol in VASP, 3 runs (1 to 12 atoms): 35 to 659 s each on 32 vCPUs (AMD EPYC, Intel Xeon).", "a perfect crystal, relaxed in RPBE in VASP, 3 runs (1 to 12 atoms): 33 to 1,436 s each on 32 vCPUs (AMD EPYC, Intel Xeon).", "a perfect crystal, relaxed in r²SCAN+rVV10 in VASP, 3 runs (1 to 12 atoms): 77 to 718 s each on 32 vCPUs (AMD EPYC, Intel Xeon).", "a reference gas, relaxed in r²SCAN in VASP, with its vibrations, 3 runs (2 atoms): 171 to 225 s each on 16 vCPUs (AMD EPYC).", "a reference gas, relaxed in PBEsol in VASP, with its vibrations, 3 runs (2 atoms): 78 to 195 s each on 16 vCPUs (AMD EPYC).", "a reference gas, relaxed in RPBE in VASP, with its vibrations, 3 runs (2 atoms): 80 to 177 s each on 16 vCPUs (AMD EPYC).", "a reference gas, relaxed in r²SCAN+rVV10 in VASP, with its vibrations, 3 runs (2 atoms): 389 to 766 s each on 16 vCPUs (AMD EPYC).", "single points in r²SCAN and r²SCAN+rVV10 in VASP, with Bader charges by critic2, and r²SCAN's levels on the fine mesh, 13 runs (95 to 97 atoms): 2,803 to 5,814 s each on 32 vCPUs (AMD EPYC, Intel Xeon).", "a PBEsol single point in VASP, on the coarse mesh, 13 runs (95 to 97 atoms): 348 to 805 s each on 16 vCPUs (AMD EPYC, Intel Xeon).", "a RPBE single point in VASP, on the coarse mesh, 13 runs (95 to 97 atoms): 431 to 936 s each on 16 vCPUs (AMD EPYC, Intel Xeon).", "a search for forms and paths with the learned potential PET-OMat-S 1.0, which only proposes structures (97 atoms): 781 s on 8 vCPUs (Intel Xeon).", "a search for forms and paths with the learned potential PET-MAD-S 1.6, which only proposes structures (97 atoms): 1,232 s on 8 vCPUs (Intel Xeon).", "the choice of the next runs, with any further paths from the learned potential PET-OMat-S 1.0, 27 runs: 2 to 407 s each on 4 vCPUs (AMD EPYC, Intel Xeon).", "a r²SCAN single point in VASP, to screen a proposed structure, 153 runs (95 to 97 atoms): 400 to 2,121 s each on 16 vCPUs (AMD EPYC, Intel Xeon).", "a r²SCAN relaxation in VASP, with the guest's force constants, 15 runs (96 to 97 atoms): 1,037 to 3,478 s each on 32 vCPUs (AMD EPYC, Intel Xeon).", "a r²SCAN search for a saddle in VASP, with the guest's force constants and a descent to its ends, 18 runs (97 atoms): 1,443 to 11,977 s each on 32 vCPUs (AMD EPYC, Intel Xeon).", "a r²SCAN search for a saddle in VASP, from an elastic band, with the guest's force constants and a descent to its ends, 5 runs (97 atoms): 3,077 to 17,234 s each on 32 vCPUs (AMD EPYC, Intel Xeon).", "PBEsol single points in VASP, with and without spin, 4 runs (96 to 97 atoms): 1,172 to 1,763 s each on 16 vCPUs (AMD EPYC).", "a search for single sites' forms with the learned potential PET-MAD-S 1.6, which only proposes structures, 2 runs (95 atoms): 333 to 685 s each on 4 vCPUs (AMD EPYC).", "a search for single sites' forms with the learned potential PET-OMat-S 1.0, which only proposes structures, 2 runs (95 atoms): 196 to 494 s each on 4 vCPUs (AMD EPYC).", "a r²SCAN relaxation in VASP, 4 runs (95 atoms): 581 to 1,068 s each on 32 vCPUs (AMD EPYC, Intel Xeon).", "a search for the guest's forms at a vacancy with the learned potential PET-OMat-S 1.0, which only proposes structures, 4 runs (96 atoms): 66 to 252 s each on 8 vCPUs (AMD EPYC, Intel Xeon).", "a search for the guest's forms at a vacancy with the learned potential PET-MAD-S 1.6, which only proposes structures, 2 runs (96 atoms): 166 to 189 s each on 8 vCPUs (Intel Xeon)."]}